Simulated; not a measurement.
{"property": "local vibrational modes of a defect", "host": "wurtzite GaN", "formula": "GaN", "defect": "an interstitial O", "symbol": "O_i", "charge": "0", "space_group_of_the_host": "P6_3mc", "series": ["Local modes of an interstitial atom in wurtzite GaN", "Local modes of O_i in wurtzite GaN, by charge", "Local modes of O_i(0) across hosts"], "method": "Every value is calculated by DFT, and not measured, in the plane-wave PAW program VASP 6.6.1, and is in the meta-GGA r²SCAN unless it's under another method's name. The cell has 72 sites, on the lattice of r²SCAN in our DFT code, with one mean-value k-point, a cutoff of 500 eV and the PAW files Ga_d_GW, N_GW_new and O_GW_new. Each run began with a rough one in PBEsol. The form and spin that it starts from were the lowest at this charge in HSE06, in a search of many sites, shapes and spins in our DFT code, in which this charge is stable for some Fermi levels. That leaves out states whose carrier spreads into the host's bands. Such a search misses a lower form in about 4% of cases. r²SCAN relaxed that start, and moved the light atom (O#1) by ±0.02 Å along three axes. The other force constants began as the perfect supercell's in r²SCAN, with guessed springs for new bonds. Those that a local mode needs were then calculated, by further moves along it, until at least 95% of it lay along calculated moves. That analysis is by our own code. To compare methods, the screened hybrid HSE06 and the GGAs PBEsol and RPBE were each set to relax the defect in that cell, and to move it there along the highest of those modes, up to three (only the highest of a degenerate set), allowing for a small change in their shape. All keep that one lattice. Each method's own would change its values. There is no dispersion term, spin–orbit coupling, temperature or zero-point expansion of the lattice.", "lab_check": "For modes of heavier atoms, r²SCAN passed a check against 45 measured lines in semiconductors, with none in an oxide. It found no mode for one. Its harmonic values of the rest were 2.0% off on average and 9% at worst, and its changes between defects in one host were 8% off, with the right sign in 269 of the 270 that were over 3%. HSE06 was about 2% off, and PBEsol and RPBE 3 to 4% too low. Over both H and heavier atoms, 45 isotope shifts were 4.6% off. Most of the measured lines were read in abstracts, reviews and tables, and no mode in a gap of the host's bands was among them.", "known_error": "In 95 defects in oxides, nitrides and other crystals with wide gaps, a cell of about twice this size changed local modes by 0.5% on average and 2.6% at most, but for one that relaxed otherwise. A 2×2×2 k-mesh changed those of about 120 defects by 0.2% on average and 3% at most. Harder PAW files at 950 eV changed 115 defects' modes by 0.5% on average and 7% at most. Moving every atom changed three defects' by at most 0.2%. A mode near a band's edge can count as local in one cell and not in another, and one can be missed if it's weakly localised, above all in a gap, or if it lies mostly on a displaced neighbour. Under 1,000 cm⁻¹ HSE06's values, which come from its forces, are now and then rough. ", "definitions": "A local mode here lies outside the perfect crystal's phonon bands (over 1% above their top, or in a gap and 2.5% clear of them), and has at least 30% of its kinetic energy on the light atoms and their neighbours. The defect's other atoms may have modes of their own, which are given apart, and only where they were calculated and lie over 2% above the bands. The point group is that of the atoms within about 3 Å of the defect, to 0.05 Å. Modes that it makes degenerate are given as one, at their mean, since the cell's shape and its k-points can split them, and can lower the point group too. Wavenumbers are harmonic unless they're called anharmonic, and are for each element's commonest isotope. Whether a mode shows in infrared absorption or Raman scattering isn't calculated. A light atom's force constants and own wavenumbers are with every other atom held, along its three principal axes, and aren't lines of a spectrum. Its quartiles are those of the wavenumbers among which its kinetic energy along that axis is shared once all atoms move. Inside the host's bands these are rough, since they rest mostly on the perfect crystal's force constants, and are no sharp lines. A small v is a vacancy.", "structure_in_r²SCAN": {"shape": "One O lies 0.94 Å from a 4-fold site of N, with 1 N at 1.46 Å and 2 Ga at 1.82 to 1.95 Å. Of the host's other atoms, these have drawn apart: Ga–N from 1.95 to 2.96 Å.", "point_group": "Cs", "atoms_Å": {"O#1": "0.000 0.000 0.000", "N#2": "-0.669 0.383 1.238", "Ga#3": "-0.519 0.297 -1.717", "Ga#4": "1.155 -0.669 1.415", "Ga#5": "-0.574 2.264 1.436", "Ga#6": "-2.254 -0.631 1.434"}, "largest_force_left_eV/Å": 0.008}, "electrons_in_r²SCAN": {"net_spin_μB": 0, "least_gap_within_one_spin_at_the_k_point_eV": 3.28, "energies_of_other_net_spins_above_it_unrelaxed_eV": {"2 μB": 3.44}}, "top_of_the_host's_phonon_bands_in_r²SCAN": "742 cm⁻¹, from the force constants of a perfect cell of 156 sites. Those lack the long-range field of the longest longitudinal optical waves, which may lie higher, or in a gap. Without that field a gap among the optical bands can also close, and a mode in it then isn't listed.", "local_modes": [{"r²SCAN_wavenumber_cm⁻¹": 1032, "degeneracy": 1, "lies": "39% above the host's phonon bands", "motion": "It mainly stretches N#2–O#1.", "shares_of_its_kinetic_energy": {"O#1": 0.56, "N#2": 0.42}, "moves_for_a_longest_of_1": {"O#1": "0.22 -0.13 -0.97", "N#2": "-0.52 0.29 0.70", "Ga#3": "0.02 -0.01 0.05"}, "changes_of_bonds_with_those_moves": {"O#1–N#2": 1.86, "O#1–Ga#3": -0.89, "O#1–Ga#4": 0.56}, "direction_of_O#1's_move": "15° from the c axis", "isotopes_in_r²SCAN": [{"change": "¹⁸O in place of ¹⁶O at O#1", "wavenumber_cm⁻¹": 1000, "shift_cm⁻¹": -32.4}, {"change": "¹⁵N in place of ¹⁴N at N#2", "wavenumber_cm⁻¹": 1018, "shift_cm⁻¹": -14.2}], "by_method_cm⁻¹": {"r²SCAN": 1032, "HSE06": 1100, "PBEsol": 1017, "RPBE": 1005}, "methods'_range_as_%_of_their_mean": 9.1}, {"r²SCAN_wavenumber_cm⁻¹": 451, "degeneracy": 1, "lies": "in the gap between the host's phonon bands, from 342 to 538 cm⁻¹", "shares_of_its_kinetic_energy": {"N#2": 0.58, "O#1": 0.1, "Ga#5": 0.07, "Ga#6": 0.07, "Ga#4": 0.06}, "moves_for_a_longest_of_1": {"O#1": "-0.27 0.15 0.24", "N#2": "-0.81 0.49 -0.33", "Ga#3": "-0.02 0.01 -0.07", "Ga#4": "0.06 -0.04 0.12", "Ga#5": "0.04 -0.16 -0.01", "Ga#6": "0.15 0.04 -0.01"}, "changes_of_bonds_with_those_moves": {"O#1–N#2": -0.15, "O#1–Ga#3": 0.2, "O#1–Ga#4": 0.17}, "isotopes_in_r²SCAN": [{"change": "¹⁸O in place of ¹⁶O at O#1", "wavenumber_cm⁻¹": 448, "shift_cm⁻¹": -2.5}, {"change": "¹⁵N in place of ¹⁴N at N#2", "wavenumber_cm⁻¹": 442, "shift_cm⁻¹": -8.7}], "by_method_cm⁻¹": {"r²SCAN": 451, "HSE06": 438, "PBEsol": 430, "RPBE": 441}, "methods'_range_as_%_of_their_mean": 4.8}, {"r²SCAN_wavenumber_cm⁻¹": 379, "degeneracy": 1, "lies": "in the gap between the host's phonon bands, from 342 to 538 cm⁻¹", "shares_of_its_kinetic_energy": {"N#2": 0.43, "O#1": 0.32, "Ga#3": 0.05, "Ga#6": 0.04, "Ga#5": 0.04}, "moves_for_a_longest_of_1": {"O#1": "-0.63 0.36 0.35", "N#2": "0.14 -0.09 0.99", "Ga#3": "0.04 -0.02 -0.15", "Ga#4": "0.06 -0.03 0.01", "Ga#5": "0.01 -0.03 -0.13", "Ga#6": "0.04 0.01 -0.14"}, "changes_of_bonds_with_those_moves": {"O#1–Ga#3": 0.21, "O#1–Ga#4": 0.3}, "direction_of_O#1's_move": "65° from the c axis", "isotopes_in_r²SCAN": [{"change": "¹⁸O in place of ¹⁶O at O#1", "wavenumber_cm⁻¹": 371, "shift_cm⁻¹": -7.5}, {"change": "¹⁵N in place of ¹⁴N at N#2", "wavenumber_cm⁻¹": 373, "shift_cm⁻¹": -5.8}], "by_method_cm⁻¹": {"r²SCAN": 379, "HSE06": 385, "PBEsol": 374, "RPBE": 369}, "methods'_range_as_%_of_their_mean": 4.2}], "light_atoms_in_r²SCAN": [{"atom": "O#1", "neighbours_Å": {"N#2": 1.458, "Ga#3": 1.819, "Ga#4": 1.946}, "principal_axes": [{"axis": "-0.10 0.06 0.99", "force_constant_eV/Å²": 40.4, "own_wavenumber_cm⁻¹": 829, "quartiles_cm⁻¹": [450, 1030, 1030]}, {"axis": "0.86 -0.50 0.11", "force_constant_eV/Å²": 17.9, "own_wavenumber_cm⁻¹": 552, "quartiles_cm⁻¹": [380, 580, 640]}, {"axis": "0.50 0.87 0.00", "force_constant_eV/Å²": 1.97, "own_wavenumber_cm⁻¹": 183, "quartiles_cm⁻¹": [110, 140, 200]}]}], "bonds_by_method_Å": {"O#1–N#2": {"r²SCAN": 1.458, "HSE06": 1.435, "PBEsol": 1.451, "RPBE": 1.463}}, "host_crystal": {"primitive_cell_Å": ["3.1839 0.0000 0.0000", "-1.5920 2.7574 0.0000", "0.0000 0.0000 5.1846"], "supercell_matrices": {"72 sites": [[-2, 1, 1], [2, -1, 1], [3, 3, 1]]}}, "run_times": ["r²SCAN relaxation, force constants and local modes, in VASP, in the small cell (73 atoms): 1,593 s on 16 vCPUs (AMD EPYC).", "HSE06 relaxation and displacements, in VASP, in the small cell (73 atoms): 3,263 s on 32 vCPUs (AMD EPYC).", "PBEsol relaxation and displacements, in VASP, in the small cell (73 atoms): 1,051 s on 16 vCPUs (AMD EPYC).", "RPBE relaxation and displacements, in VASP, in the small cell (73 atoms): 512 s on 16 vCPUs (AMD EPYC).", "r²SCAN single point at another spin, in VASP, in the small cell (73 atoms): 470 s on 16 vCPUs (AMD EPYC)."]}